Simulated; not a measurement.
{"formula": "La4IrIn3", "space_group": "P4/mmm", "property": "Bader charges", "method": {"name": "r²SCAN, with Bader's analysis of the density", "program": "our DFT code", "known_error": "In our tests on over 100 crystals, our DFT code's and VASP's mean charges of an element differed by 0.01 e in the median, and by about 0.3 e at most, in perchlorates, where our DFT code's match a calculation with all the electrons."}, "notes": ["Sites are numbered by element in the order of the structure's list, and are given only where an element's atoms differ by 0.05 e or more.", "A Bader charge is not an oxidation state: in a salt it's usually smaller, and in an alloy it also counts how the atoms share the space.", "Our own script averages the atoms' charges, and gives any maximum of the density on a bond between two like atoms of a non-metal or metalloid to those atoms.", "Electrons between the atoms, as in an electride, count as an atom's unless the density has a maximum there.", "The values leave out spin–orbit coupling."], "caution": "The crystal's structure or ground state is in some doubt; see the notes after the results.", "values": {"mean_charges_e": {"La": 1.23, "Ir": -1.72, "In": -1.07}, "charges_of_unlike_sites_e": {"La1": 1.34, "La2": 1.12, "In1": -1.11, "In2": -1.05}, "mean_basin_volumes_Å3": {"La": 24.4, "Ir": 28.3, "In": 34.8}}, "structure": {"cell": {"a": 3.627, "c": 17.508}, "sites": [["La", "2g", 0, 0, 0.0985], ["La", "2g", 0, 0, 0.368], ["Ir", "1c", 0.5, 0.5, 0], ["In", "1d", 0.5, 0.5, 0.5], ["In", "2h", 0.5, 0.5, 0.2383]], "relaxed_in": "r²SCAN", "starting_structure": "a guess, made by putting other elements into a known structure and scaling its cell"}, "ground_state": {"method": "r²SCAN", "program": "our DFT code", "energy_above_hull_meV_per_atom": 67, "magnetic_order": "ferromagnetic", "kind_of_order_is_decided_in_this_method": false}, "notes_on_the_results": {"notes": ["The remaining notes are on the crystal's structure and ground state.", "The magnetic order is undecided, since the lowest states are too close to rank with confidence. DFT often gives a metal weak moments that the real one lacks, so this one's may not be real."]}, "run_times": {"this_property": ["Our DFT code, r²SCAN single point with Bader charges (8 atoms, 392 k-points, spin-polarised): 2.5 min on 4 vCPUs (AMD EPYC)."]}}